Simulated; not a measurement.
{"formula": "CeRhIrGe2", "space_group": "P4/nmm", "property": "Bader charges", "method": {"name": "r²SCAN, with Bader's analysis of the density", "program": "our DFT code", "known_error": "In our tests on over 100 crystals, our DFT code's and VASP's mean charges of an element differed by 0.01 e in the median, and by about 0.3 e at most, in perchlorates, where our DFT code's match a calculation with all the electrons."}, "notes": ["Sites are numbered by element in the order of the structure's list, and are given only where an element's atoms differ by 0.05 e or more.", "A Bader charge is not an oxidation state: in a salt it's usually smaller, and in an alloy it also counts how the atoms share the space.", "Our own script averages the atoms' charges, and gives any maximum of the density on a bond between two like atoms of a non-metal or metalloid to those atoms.", "Electrons between the atoms, as in an electride, count as an atom's unless the density has a maximum there.", "The values leave out spin–orbit coupling.", "The remaining notes are on the crystal's structure and ground state.", "r²SCAN leaves the 4f electron of trivalent Ce at the Fermi level, which can make an insulator a metal. A partly filled 4f shell has several states in r²SCAN, and a calculation can end in one that is up to 0.1 eV per atom above the lowest.", "r²SCAN can give a metal moments that are too large, or that the real one lacks, and can choose the wrong order."], "caution": "The crystal's structure or ground state is in some doubt; see the notes after the results.", "values": {"mean_charges_e": {"Ce": 1.62, "Rh": -0.64, "Ir": -1.35, "Ge": 0.19}, "charges_of_unlike_sites_e": {"Ge1": 0.27, "Ge2": 0.1}, "mean_basin_volumes_Å3": {"Ce": 19.7, "Rh": 19.3, "Ir": 22.5, "Ge": 14.9}}, "structure": {"origin_choice": 2, "cell": {"a": 4.273, "c": 10.004}, "sites": [["Ce", "2c", 0.25, 0.25, 0.2573], ["Rh", "2a", 0.75, 0.25, 0], ["Ir", "2c", 0.25, 0.25, 0.6283], ["Ge", "2b", 0.75, 0.25, 0.5], ["Ge", "2c", 0.25, 0.25, 0.8718]], "relaxed_in": "r²SCAN", "starting_structure": "a guess, made by putting other elements into another crystal's structure, and relaxing or resizing it with learned potentials"}, "ground_state": {"method": "r²SCAN", "program": "our DFT code", "energy_above_hull_meV_per_atom": 0, "magnetic_order": "antiferromagnetic", "kind_of_order_is_decided_in_this_method": false}, "notes_on_the_results": {"notes": ["The remaining notes are on the crystal's structure and ground state.", "The magnetic order is undecided, since the lowest states are too close to rank with confidence."]}, "run_times": {"this_property": ["Our DFT code, r²SCAN single point with Bader charges (20 atoms, 256 k-points, spin-polarised): 4.8 min on 16 vCPUs (Intel Xeon)."]}}